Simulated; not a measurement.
{"material": "I-43d Bi₄Ge₃O₁₂(100) on Fm-3m LiCl(100)", "family": "junctions of semiconductors and insulators", "design": {"substrate": "LiCl", "film": "Bi4Ge3O12", "fit": 1}, "method": "One abrupt interface between two stoichiometric slabs in vacuum, at 0 K, with the film strained to the substrate. Indices are on the axes of each space group's standard setting. Each crystal was relaxed beforehand in r²SCAN+rVV10 in VASP. The learned potential PET-MAD ranked its faces and endings, and with D3 chose the arrangement, and but for magnetic metals and some other magnets set the film's thinning and inner displacements and each slab's far face, which DFT holds as they are. r²SCAN+rVV10 in our DFT code (PAW, 480 eV, dipole correction) relaxed up to 6 Å on each side of the interface, and the same atoms of each slab alone, for up to three pairs of endings. The values are those of the pair with the highest work of separation less the cost of its two cuts, which is the potential's less what the bare slabs gain in DFT. Band edges are those of the unstrained bulk crystals in HSE06, plus any spin–orbit shift, lined up by the atoms' potentials in each slab's middle, and followed to the interface along any field there. The spin–orbit shifts of Bi₄Ge₃O₁₂ are HSE06's own, on that build. They're how far the whole zone's edges move, against the mean potential, when the coupling is turned on.", "check_against_measurements": {"summary": "The valence offsets were compared with published measurements on 103 pairs, whatever face was measured, and the conduction offsets on 40, many of them derived from measured gaps. They were 0.91 and 0.93 eV off (root mean square). Half of the valence offsets were within 0.38 eV, but 19 missed by over 1 eV, and the worst by 3.9 eV. Sorted afterwards, those with a face that is said to be made neutral by a partly filled plane, or with a warning of a field, did no better than predicting no change, and those with a gap of over 6 eV were about 1.2 eV off. The work and the dipole are unchecked. About a fifth of the library was added after this comparison: most of its magnets, ordered alloys and semimetals, every crystal of over 24 atoms, and those with Pr, Nd or a noble gas.", "properties": {"valence offset": {"bar": "missed, with a mean error in a change of 0.92 eV, against a bar of 0.35 and 1.76 for predicting no change", "least_change_taken_as_resolved": "0.95 eV"}, "conduction offset": {"bar": "missed, with a mean error in a change of 0.70 eV, against a bar of 0.35 and 1.42 for predicting no change", "least_change_taken_as_resolved": "0.95 eV"}}}, "known_limit": "Our DFT code often warns that a k-mesh, which is shifted off Γ, lacks the crystal's symmetry. For 107 bulk crystals with that warning, the HSE06 gaps were within 0.1 eV of VASP's. Its effect on the slabs is untested.", "warnings": ["Only those faces of Bi₄Ge₃O₁₂ that have small cells were tried, so it may have one of lower energy.", "Nothing tests how far the two crystals would react in time, or whether this interface could be grown. Other faces, endings or oxygen contents can give very different values."], "caution": "Some of these results are doubtful; see the notes after them.", "substrate": {"formula": "LiCl", "space_group": "Fm-3m", "lattice_lengths_A": [5.083, 5.083, 5.083], "face": "(100)", "cells_in_the_ending": 1, "outer_planes_before_relaxing": "LiCl, LiCl at 2.5 Å", "on_the_relaxed_bare_face": "each element's outermost atom lies at a depth of 0.0 Å for Cl and 0.2 Å for Li", "hse06_gap_eV": 7.89, "r2scan_rvv10_gap_without_spin_orbit_coupling_eV": 7.33, "spin_orbit_coupling_included": false, "bare_ionisation_energy_eV": 7.85, "bare_electron_affinity_eV": -0.04}, "film": {"formula": "Bi4Ge3O12", "space_group": "I-43d", "lattice_lengths_A": [10.468, 10.468, 10.468], "face": "(100)", "cells_in_the_ending": 1, "outer_planes_before_relaxing": "O, Ge at 1.3 Å, O₂ at 1.7 Å, Bi₂O₂ at 2.1 Å (the cut goes through a plane of GeO₄, and leaves it partly filled, with O)", "on_the_relaxed_bare_face": "each element's outermost atom lies at a depth of 0.0 Å for O, 0.4 Å for Ge and 0.8 Å for Bi", "note": "The lattice lengths are the unstrained crystal's, and the bare levels the strained film's.", "hse06_gap_eV": 4.44, "r2scan_rvv10_gap_without_spin_orbit_coupling_eV": 4.15, "spin_orbit_coupling_included": true, "bare_ionisation_energy_eV": 7.88, "bare_electron_affinity_eV": 3.44}, "fit": "1 cell of Bi₄Ge₃O₁₂(100) on 8 of LiCl(100), with [001] along [001], in 103.3 Å² and 261 atoms; the film is strained by −2.9% and −2.9% in the plane and +1.8% along its normal", "values": {"valence_offset_eV": 0.09, "conduction_offset_eV": -3.36, "work_of_separation_J_per_m2": 0.42, "shortest_distance_across_A": 1.84, "interface_dipole_eV": 0.11, "alignment": "between types I and II, as the two valence edges are nearly level"}, "standard_errors": {}, "definitions": {"valence_offset_eV": "The film's valence edge less the substrate's.", "conduction_offset_eV": "The film's conduction edge less the substrate's.", "work_of_separation_J_per_m2": "The energy to part the interface into two relaxed slabs, with the film still strained.", "shortest_distance_across_A": "The shortest distance between an atom of the substrate and one of the film.", "interface_dipole_eV": "How far joining raises the film's levels against the substrate's, from where a common vacuum level puts them."}, "search": ["the learned potential PET-MAD, with D3's dispersion, relaxed 32 placings, and has a work of separation of 0.38 J/m² for this one", "LiCl ends, before relaxing and in one cell of its face, in LiCl, LiCl at 2.5 Å", "Bi₄Ge₃O₁₂ ends, before relaxing and in one cell of its face, in O, Ge at 1.3 Å, O₂ at 1.7 Å, Bi₂O₂ at 2.1 Å (the cut goes through a plane of GeO₄, and leaves it partly filled, with O)"], "other_endings": [], "bonding": "shortest distance across 1.84 Å (O–Li, the film's atom first); contacts within 1.17 times their covalent radii and 0.7 Å of both atoms' shortest: O–Li 3.9 per nm² at 1.84–2.02 Å, Bi–Cl 1.0 per nm² at 2.85 Å", "structure": {"cell_A": [[7.188, 7.188, 0.0], [-7.188, 7.188, 0.0], [0.0, 0.0, 53.76]], "symbols": "Li Cl Li Cl Li Cl Li Cl Li Cl Li Cl Li Cl Li Cl Li Cl Li Cl Li Cl Li Cl Li Cl Li Cl Li Cl Li Cl Li Cl Li Cl Li Cl Li Cl Li Cl Li Cl Li Cl Li Cl Li Cl Li Cl Li Cl Li Cl Li Cl Li Cl Li Cl Li Cl Li Cl Li Cl Li Cl Li Cl Li Cl Li Cl Li Cl Li Cl Li Cl Li Cl Li Cl Li Cl Li Cl Li Cl Li Cl Li Cl Li Cl Li Cl Li Cl Li Cl Li Cl Li Cl Li Cl Li Cl Li Cl Li Cl Li Cl Li Cl Li Cl Li Cl Li Cl Li Cl O Ge O O O O Bi Bi Ge O O O Bi Bi O O O O Ge Ge O O O O Bi Bi Ge O O O O Bi Bi O O O O Ge Ge O O O O Bi Bi Ge O O O O Bi Bi O O O O Ge Ge O O O O Bi Bi Ge O O O O Bi Bi O O O O Ge Ge O O O O Bi Bi Ge O O O O Bi Bi O O O O Ge Ge O O O O Bi Bi Ge O O O O Bi Bi O O O O Ge Ge O O O O Bi Bi Ge O O O Bi Bi O O O O Ge O", "substrate_atoms": 128, "positions_from_the_learned_potential_A": [[-1.79, 5.39, 7.05], [-3.59, 3.59, 6.88], [-3.58, 3.6, 9.42], [-1.8, 5.39, 9.48], [-1.8, 5.39, 12.0], [-3.59, 3.59, 12.0], [-3.59, 3.59, 14.54], [-1.8, 5.39, 14.54], [-1.8, 5.39, 17.09], [-3.59, 3.59, 17.09], [-3.59, 3.59, 19.63], [-1.8, 5.39, 19.63], [-1.85, 5.39, 22.18], [3.55, 10.8, 22.19], [3.59, 10.56, 24.88], [-1.97, 5.58, 24.66], [-1.79, 8.99, 7.05], [-3.59, 7.19, 6.88], [-3.58, 7.19, 9.42], [-1.8, 8.98, 9.48], [-1.8, 8.98, 12.0], [-3.59, 7.19, 12.0], [-3.59, 7.19, 14.54], [-1.8, 8.98, 14.54], [-1.8, 8.98, 17.09], [-3.59, 7.19, 17.09], [-3.59, 7.19, 19.63], [-1.8, 8.98, 19.63], [-1.8, 8.98, 22.29], [-3.62, 7.21, 22.14], [-3.74, 7.25, 24.55], [-1.79, 9.03, 24.83], [-5.39, 8.99, 7.05], [-7.18, 7.19, 6.88], [-7.18, 7.19, 9.42], [-5.39, 8.98, 9.48], [1.8, 1.8, 12.0], [0.0, 0.0, 12.0], [0.0, 0.0, 14.54], [1.8, 1.8, 14.54], [1.8, 1.8, 17.09], [0.0, 0.0, 17.09], [0.0, 0.0, 19.63], [1.8, 1.8, 19.63], [1.74, 1.78, 22.28], [0.03, 14.33, 22.11], [7.1, 7.1, 25.28], [-5.35, 8.99, 24.76], [1.8, 5.39, 7.05], [0.0, 3.59, 6.88], [0.01, 3.6, 9.42], [1.8, 5.39, 9.48], [1.8, 5.39, 12.0], [-0.0, 3.59, 12.0], [-0.0, 3.59, 14.54], [1.8, 5.39, 14.54], [1.8, 5.39, 17.09], [-0.0, 3.59, 17.09], [-0.0, 3.59, 19.63], [1.8, 5.39, 19.63], [1.81, 5.41, 22.11], [0.04, 3.67, 22.15], [0.2, 3.71, 24.72], [1.94, 5.44, 24.88], [1.8, 8.99, 7.05], [0.0, 7.19, 6.88], [0.01, 7.19, 9.42], [1.8, 8.98, 9.48], [1.8, 8.98, 12.0], [-0.0, 7.19, 12.0], [-0.0, 7.19, 14.54], [1.8, 8.98, 14.54], [1.8, 8.98, 17.09], [-0.0, 7.19, 17.09], [-0.0, 7.19, 19.63], [1.8, 8.98, 19.63], [1.81, 8.98, 22.24], [0.0, 7.18, 22.23], [-0.1, 7.24, 24.82], [1.81, 8.86, 24.79], [-5.39, 5.39, 7.05], [0.0, 10.78, 6.88], [0.01, 10.79, 9.42], [1.8, 12.58, 9.48], [1.8, 12.58, 12.0], [0.0, 10.78, 12.0], [0.0, 10.78, 14.54], [1.8, 12.58, 14.54], [1.8, 12.58, 17.09], [0.0, 10.78, 17.09], [0.0, 10.78, 19.63], [1.8, 12.58, 19.63], [1.78, 12.58, 22.32], [0.01, 10.76, 22.21], [-0.01, 10.79, 24.65], [1.78, 12.51, 24.99], [-1.79, 12.58, 7.05], [-3.59, 10.78, 6.88], [-3.58, 10.79, 9.42], [-1.8, 12.58, 9.48], [-1.8, 12.58, 12.0], [3.59, 3.59, 12.0], [3.59, 3.59, 14.54], [-1.8, 12.58, 14.54], [-1.8, 12.58, 17.09], [3.59, 3.59, 17.09], [3.59, 3.59, 19.63], [-1.8, 12.58, 19.63], [-1.74, 12.6, 22.26], [3.59, 3.61, 22.18], [-3.54, 10.74, 24.64], [-1.81, 12.56, 24.77], [-1.79, 1.8, 7.05], [3.6, 7.19, 6.88], [3.6, 7.19, 9.42], [5.39, 8.98, 9.48], [5.39, 8.98, 12.0], [3.59, 7.19, 12.0], [3.59, 7.19, 14.54], [5.39, 8.98, 14.54], [5.39, 8.98, 17.09], [3.59, 7.19, 17.09], [3.59, 7.19, 19.63], [5.39, 8.98, 19.63], [-1.7, 1.82, 22.06], [3.58, 7.16, 22.08], [3.77, 7.19, 24.41], [-1.74, 1.78, 24.4], [2.69, 5.79, 46.88], [2.91, 5.84, 45.25], [3.66, 4.11, 44.62], [-4.1, 8.11, 45.1], [-1.33, 5.53, 44.31], [1.44, 6.18, 44.28], [0.18, 4.16, 44.58], [-0.39, 7.53, 44.58], [-3.71, 9.54, 44.21], [4.12, 6.67, 44.22], [1.09, 9.1, 44.05], [-1.13, 2.58, 44.01], [-1.75, 12.4, 43.42], [-5.29, 6.84, 43.5], [1.16, 12.0, 43.85], [6.8, 7.04, 43.46], [2.04, 2.42, 43.18], [-2.15, 9.19, 43.42], [-0.87, 1.41, 42.79], [1.1, 10.46, 43.01], [0.34, 4.37, 42.38], [-0.26, 7.37, 42.42], [4.84, 8.85, 41.86], [2.51, 10.11, 41.99], [-2.8, 4.05, 41.95], [2.97, 7.77, 42.05], [0.07, 5.88, 41.54], [0.29, 1.46, 41.45], [-0.18, 10.57, 41.76], [4.55, 6.13, 41.58], [-4.25, 5.76, 41.62], [-1.68, 8.96, 41.3], [1.83, 2.97, 41.1], [-2.92, 10.76, 41.17], [-4.09, 8.36, 40.95], [-1.36, 5.51, 40.6], [1.51, 6.24, 40.62], [-4.38, 6.82, 40.21], [4.57, 5.0, 40.21], [-3.18, 3.72, 39.83], [3.36, 8.02, 39.83], [-1.08, 12.48, 39.47], [-5.93, 6.46, 39.46], [0.73, 11.25, 39.35], [6.64, 7.68, 39.35], [3.68, 9.47, 38.89], [-3.25, 6.74, 38.89], [3.43, 5.02, 38.89], [0.95, 2.03, 38.89], [-0.77, 9.72, 38.89], [-1.72, 5.23, 38.44], [1.9, 6.52, 38.44], [0.67, 4.71, 38.32], [-0.5, 7.04, 38.32], [2.24, 9.79, 37.96], [5.13, 9.15, 37.95], [-0.81, 8.58, 37.56], [0.99, 3.17, 37.56], [0.51, 11.66, 37.18], [6.86, 7.28, 37.18], [-2.34, 8.84, 36.78], [2.52, 2.91, 36.77], [-2.85, 11.27, 36.67], [-4.16, 7.67, 36.67], [0.09, 13.06, 36.23], [0.3, 8.69, 36.21], [-0.12, 3.06, 36.21], [-2.73, 6.09, 36.25], [2.91, 5.66, 36.25], [5.49, 8.81, 35.79], [1.88, 10.12, 35.79], [-2.88, 3.44, 35.68], [3.06, 8.31, 35.68], [-1.31, 12.64, 35.27], [-5.69, 6.29, 35.28], [2.8, 6.78, 34.9], [-2.62, 4.97, 34.9], [-3.18, 10.91, 34.5], [-3.82, 8.02, 34.5], [-1.08, 5.29, 34.14], [1.26, 6.46, 34.13], [0.73, 4.06, 34.02], [-0.55, 7.68, 34.02], [-3.5, 9.47, 33.56], [3.94, 6.74, 33.57], [-3.76, 5.02, 33.56], [0.95, 9.22, 33.57], [-0.77, 2.54, 33.56], [-1.72, 12.42, 33.11], [-5.29, 6.52, 33.11], [0.67, 11.89, 32.99], [6.69, 7.04, 33.0], [2.24, 2.69, 32.67], [-2.04, 9.18, 32.64], [-0.81, 1.4, 32.26], [1.03, 10.35, 32.26], [0.72, 4.59, 31.8], [-0.51, 7.21, 31.82], [4.9, 8.88, 31.4], [2.51, 10.07, 31.39], [-2.85, 4.13, 31.19], [3.12, 7.64, 31.2], [0.12, 5.92, 30.8], [0.42, 1.36, 31.02], [-0.1, 10.3, 30.89], [4.57, 6.08, 30.67], [-4.42, 5.67, 30.88], [-1.84, 8.78, 30.49], [1.86, 2.94, 30.54], [-3.01, 10.63, 30.44], [-4.06, 8.3, 30.7], [-1.14, 5.25, 29.81], [1.42, 6.58, 29.85], [-4.3, 6.92, 29.61], [4.47, 4.84, 29.39], [-3.5, 3.94, 29.15], [3.57, 8.13, 29.07], [-1.19, 11.84, 28.56], [-5.81, 6.85, 28.76], [0.84, 11.46, 29.2], [6.47, 7.53, 29.11], [3.26, 9.67, 28.29], [-2.89, 7.09, 28.64], [3.11, 4.91, 28.34], [-0.88, 2.4, 28.78], [-1.69, 5.4, 27.6], [1.99, 6.67, 27.66], [-0.35, 3.75, 26.5], [-0.08, 6.66, 27.26], [1.51, 9.74, 28.07], [4.22, 9.77, 26.84], [-1.15, 2.32, 27.0], [6.42, 7.79, 26.92]], "relaxed_positions_A": [[-1.79, 5.39, 7.05], [-3.59, 3.59, 6.88], [-3.58, 3.6, 9.42], [-1.8, 5.39, 9.48], [-1.8, 5.39, 12.0], [-3.59, 3.59, 12.0], [-3.59, 3.59, 14.54], [-1.8, 5.39, 14.54], [-1.8, 5.39, 17.09], [-3.59, 3.59, 17.09], [-3.59, 3.59, 19.63], [-1.8, 5.39, 19.63], [-1.84, 5.39, 22.2], [3.53, 10.81, 22.19], [3.64, 10.41, 25.04], [-2.25, 5.54, 24.75], [-1.79, 8.99, 7.05], [-3.59, 7.19, 6.88], [-3.58, 7.19, 9.42], [-1.8, 8.98, 9.48], [-1.8, 8.98, 12.0], [-3.59, 7.19, 12.0], [-3.59, 7.19, 14.54], [-1.8, 8.98, 14.54], [-1.8, 8.98, 17.09], [-3.59, 7.19, 17.09], [-3.59, 7.19, 19.63], [-1.8, 8.98, 19.63], [-1.75, 8.99, 22.2], [-3.62, 7.21, 22.14], [-3.51, 7.49, 24.53], [-1.78, 9.05, 24.91], [-5.39, 8.99, 7.05], [-7.18, 7.19, 6.88], [-7.18, 7.19, 9.42], [-5.39, 8.98, 9.48], [1.8, 1.8, 12.0], [0.0, 0.0, 12.0], [0.0, 0.0, 14.54], [1.8, 1.8, 14.54], [1.8, 1.8, 17.09], [0.0, 0.0, 17.09], [0.0, 0.0, 19.63], [1.8, 1.8, 19.63], [1.74, 1.76, 22.25], [0.06, 14.3, 22.12], [7.11, 7.0, 25.4], [-5.36, 8.86, 24.8], [1.8, 5.39, 7.05], [0.0, 3.59, 6.88], [0.01, 3.6, 9.42], [1.8, 5.39, 9.48], [1.8, 5.39, 12.0], [0.0, 3.59, 12.0], [0.0, 3.59, 14.54], [1.8, 5.39, 14.54], [1.8, 5.39, 17.09], [0.0, 3.59, 17.09], [0.0, 3.59, 19.63], [1.8, 5.39, 19.63], [1.78, 5.43, 22.16], [0.03, 3.65, 22.19], [0.28, 3.6, 24.68], [1.93, 5.4, 24.82], [1.8, 8.99, 7.05], [0.0, 7.19, 6.88], [0.01, 7.19, 9.42], [1.8, 8.98, 9.48], [1.8, 8.98, 12.0], [0.0, 7.19, 12.0], [0.0, 7.19, 14.54], [1.8, 8.98, 14.54], [1.8, 8.98, 17.09], [0.0, 7.19, 17.09], [0.0, 7.19, 19.63], [1.8, 8.98, 19.63], [1.78, 8.94, 22.25], [-0.04, 7.18, 22.21], [-0.17, 7.17, 25.22], [1.8, 8.83, 24.78], [-5.39, 5.39, 7.05], [0.0, 10.78, 6.88], [0.01, 10.79, 9.42], [1.8, 12.58, 9.48], [1.8, 12.58, 12.0], [0.0, 10.78, 12.0], [0.0, 10.78, 14.54], [1.8, 12.58, 14.54], [1.8, 12.58, 17.09], [0.0, 10.78, 17.09], [0.0, 10.78, 19.63], [1.8, 12.58, 19.63], [1.8, 12.57, 21.98], [0.04, 10.79, 22.27], [-0.04, 10.71, 24.76], [1.42, 12.15, 26.13], [-1.79, 12.58, 7.05], [-3.59, 10.78, 6.88], [-3.58, 10.79, 9.42], [-1.8, 12.58, 9.48], [-1.8, 12.58, 12.0], [3.59, 3.59, 12.0], [3.59, 3.59, 14.54], [-1.8, 12.58, 14.54], [-1.8, 12.58, 17.09], [3.59, 3.59, 17.09], [3.59, 3.59, 19.63], [-1.8, 12.58, 19.63], [-1.74, 12.59, 22.24], [3.61, 3.57, 22.2], [-3.55, 10.79, 24.66], [-1.81, 12.56, 24.75], [-1.79, 1.8, 7.05], [3.6, 7.19, 6.88], [3.6, 7.19, 9.42], [5.39, 8.98, 9.48], [5.39, 8.98, 12.0], [3.59, 7.19, 12.0], [3.59, 7.19, 14.54], [5.39, 8.98, 14.54], [5.39, 8.98, 17.09], [3.59, 7.19, 17.09], [3.59, 7.19, 19.63], [5.39, 8.98, 19.63], [-1.74, 1.8, 22.05], [3.58, 7.16, 22.07], [3.72, 7.16, 24.41], [-1.75, 1.71, 24.37], [2.71, 5.85, 46.83], [2.93, 5.89, 45.21], [3.68, 4.16, 44.57], [-4.08, 8.16, 45.05], [-1.31, 5.58, 44.26], [1.46, 6.24, 44.23], [0.2, 4.21, 44.53], [-0.37, 7.58, 44.53], [-3.69, 9.6, 44.16], [4.14, 6.72, 44.17], [1.11, 9.15, 44.0], [-1.11, 2.63, 43.96], [-1.73, 12.45, 43.37], [-5.27, 6.9, 43.46], [1.18, 12.05, 43.81], [6.82, 7.09, 43.41], [2.06, 2.47, 43.13], [-2.13, 9.24, 43.38], [-0.85, 1.46, 42.74], [1.12, 10.51, 42.96], [0.36, 4.42, 42.34], [-0.24, 7.42, 42.37], [4.86, 8.9, 41.81], [2.53, 10.16, 41.94], [-2.78, 4.1, 41.9], [2.99, 7.82, 42.0], [0.09, 5.93, 41.49], [0.31, 1.51, 41.4], [-0.16, 10.62, 41.72], [4.57, 6.18, 41.54], [-4.23, 5.81, 41.57], [-1.66, 9.02, 41.25], [1.85, 3.02, 41.06], [-2.9, 10.81, 41.12], [-4.07, 8.41, 40.91], [-1.34, 5.56, 40.55], [1.53, 6.29, 40.57], [-4.36, 6.87, 40.16], [4.59, 5.05, 40.17], [-3.16, 3.78, 39.78], [3.38, 8.08, 39.78], [-1.06, 12.53, 39.42], [-5.91, 6.51, 39.42], [0.75, 11.3, 39.3], [6.66, 7.74, 39.3], [3.7, 9.52, 38.85], [-3.23, 6.79, 38.85], [3.45, 5.07, 38.84], [0.97, 2.08, 38.85], [-0.75, 9.78, 38.84], [-1.7, 5.28, 38.39], [1.92, 6.57, 38.39], [0.69, 4.76, 38.27], [-0.48, 7.1, 38.28], [2.26, 9.84, 37.91], [5.15, 9.2, 37.91], [-0.79, 8.63, 37.51], [1.01, 3.22, 37.51], [0.53, 11.71, 37.14], [6.88, 7.33, 37.13], [-2.32, 8.9, 36.73], [2.54, 2.96, 36.73], [-2.83, 11.32, 36.62], [-4.14, 7.72, 36.62], [0.11, 13.11, 36.18], [0.32, 8.74, 36.16], [-0.1, 3.11, 36.16], [-2.71, 6.14, 36.2], [2.93, 5.72, 36.2], [5.51, 8.87, 35.74], [1.9, 10.18, 35.74], [-2.86, 3.49, 35.63], [3.08, 8.36, 35.64], [-1.29, 12.69, 35.23], [-5.67, 6.34, 35.23], [2.82, 6.83, 34.85], [-2.6, 5.03, 34.85], [-3.16, 10.96, 34.45], [-3.8, 8.08, 34.45], [-1.06, 5.34, 34.09], [1.28, 6.51, 34.09], [0.75, 4.12, 33.97], [-0.53, 7.74, 33.97], [-3.48, 9.52, 33.52], [3.96, 6.79, 33.52], [-3.74, 5.07, 33.52], [0.97, 9.27, 33.52], [-0.75, 2.59, 33.52], [-1.7, 12.47, 33.07], [-5.27, 6.57, 33.06], [0.69, 11.95, 32.94], [6.71, 7.1, 32.95], [2.26, 2.72, 32.61], [-2.02, 9.25, 32.58], [-0.78, 1.44, 32.22], [1.03, 10.41, 32.18], [0.82, 4.68, 31.77], [-0.57, 7.22, 31.8], [4.91, 8.89, 31.38], [2.58, 10.06, 31.46], [-2.87, 4.16, 31.2], [3.13, 7.68, 31.24], [0.12, 5.97, 30.79], [0.44, 1.42, 30.98], [-0.06, 10.37, 30.79], [4.57, 6.09, 30.73], [-4.42, 5.68, 30.88], [-1.77, 8.86, 30.45], [1.9, 2.97, 30.47], [-3.01, 10.66, 30.41], [-4.02, 8.32, 30.65], [-1.1, 5.24, 29.81], [1.32, 6.79, 29.81], [-4.3, 6.92, 29.6], [4.43, 4.9, 29.41], [-3.54, 3.95, 29.15], [3.69, 8.09, 29.1], [-1.25, 11.95, 28.52], [-5.84, 6.86, 28.81], [0.85, 11.5, 28.84], [6.44, 7.58, 29.14], [3.33, 9.63, 28.33], [-2.92, 7.04, 28.58], [3.0, 5.0, 28.44], [-0.9, 2.46, 28.76], [-1.68, 5.39, 27.65], [1.93, 6.8, 27.71], [-0.35, 3.72, 26.4], [-0.11, 6.69, 27.17], [1.58, 9.52, 28.12], [4.24, 9.75, 26.83], [-1.13, 2.32, 26.98], [6.43, 7.79, 26.96]], "largest_force_eV_per_A": 0.053}, "notes_on_the_results": {"warnings": ["Bi₄Ge₃O₁₂'s bare levels, and so the dipole, are those of its partly filled plane, and may be far from a real surface's. So may the line-up, where the crystals hardly bond.", "The joined cell has rearranged, moving an atom of Cl in LiCl by 1.5 Å and an atom of O in Bi₄Ge₃O₁₂ by 3.0 Å, and another search could end elsewhere.", "Alone, the slab of Bi₄Ge₃O₁₂ has rearranged, moving an atom of O by 2.2 Å. Its bare levels are that slab's, and the work is measured against it.", "In the joined cell, through much of the slab of Bi₄Ge₃O₁₂, some distances between neighbours have changed by about 0.4 Å beyond any strain, so it may no longer have the structure that is named.", "The comparison with measurements had no search of the whole zone, and took every spin–orbit shift from r²SCAN, so it doesn't test how the edges of Bi₄Ge₃O₁₂ are found here."]}, "run_times": ["structure search with the learned potential PET-MAD and D3 (261 atoms): 1,016 s on 16 vCPUs (AMD EPYC).", "r²SCAN+rVV10 potentials and edges of a bulk crystal in our DFT code, 2 runs (2 to 38 atoms): 7 to 28 s each on 16 vCPUs (AMD EPYC).", "HSE06 band edges of a bulk crystal in our DFT code (2 atoms): 4 s on 16 vCPUs (AMD EPYC).", "HSE06 band edges of a bulk crystal in our DFT code (38 atoms): 45 s on 60 vCPUs (AMD EPYC).", "r²SCAN+rVV10 relaxation of a slab in our DFT code, 3 runs (128 to 261 atoms): 49 to 2,547 s each on 16 vCPUs (Intel Xeon).", "r²SCAN+rVV10 single point of a slab in our DFT code, 3 runs (128 to 261 atoms): 66 to 239 s each on 16 vCPUs (Intel Xeon).", "HSE06 band edges of LiCl, at listed points and over the zone, in our DFT code (2 atoms): 8 s on 16 vCPUs (Intel Xeon).", "HSE06 band edges of Bi₄Ge₃O₁₂, at listed points and over the zone, in our DFT code (38 atoms): 43 s on 16 vCPUs (AMD EPYC).", "HSE06 band edges of Bi₄Ge₃O₁₂ over the zone, without and with spin–orbit coupling, each started from r²SCAN, in our DFT code (38 atoms): 4,048 s on 16 vCPUs (Intel Xeon)."]}